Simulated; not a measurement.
{"material": "P-6m2 WC(11-20) on R-3c Al₂O₃(01-12)", "family": "metals on semiconductors and insulators", "design": {"substrate": "Al2O3", "film": "WC", "fit": 1}, "method": "One abrupt interface between two stoichiometric slabs in vacuum, at 0 K, with the film strained to the substrate. Indices are on the axes of each space group's standard setting. Each crystal was relaxed beforehand in r²SCAN+rVV10 in VASP. The learned potential PET-MAD ranked its faces and endings, and with D3 chose the arrangement, and but for magnetic metals and some other magnets set the film's thinning and inner displacements and each slab's far face, which DFT holds as they are. r²SCAN+rVV10 in our DFT code (PAW, 480 eV, dipole correction) relaxed up to 6 Å on each side of the interface, and the same atoms of each slab alone, for up to three pairs of endings. The values are those of the pair with the highest work of separation less the cost of its two cuts, which is the potential's less what the bare slabs gain in DFT. Band edges are those of the unstrained bulk crystals in HSE06, plus any spin–orbit shift from r²SCAN in VASP, lined up by the atoms' potentials in each slab's middle, and followed to the interface along any field there.", "check_against_measurements": {"summary": "The barriers were compared with published measurements on 249 pairs, whatever face was measured and with a pair's two barriers related by its measured gap, and were 0.45 eV off for electrons and 0.53 for holes (root mean square), with the largest misses on wide gaps. Their differences between two substrates under one metal beat predicting none, though for electrons only narrowly without the gaps of over 5 eV, but those between two metals on one substrate didn't: they were 0.44 eV off against 0.38, though 70% of those measured at 0.2 eV or more had the right sign. The works were compared with those of 62 pairs, mostly from liquid drops on ceramics or glass and then raised by 28% (the median by which the solid metals' calculated surface energies exceed their liquids' measured surface tensions), and were 0.76 J/m² too high on average, most of all on nitrides, SiC and diamond, and their differences were worse than predicting none (1.04 against 0.54 J/m²). The dipole is unchecked. Where two metals' barriers were calculated to differ by 0.65 eV or more, the measured difference was typically a third of that, so a ranking of metals is the calculation's, and may not hold in real contacts. The 25 electron barriers that were calculated at 0.6 eV or less, with 1.5 eV or more for holes, were 0.5 eV too low on average. About a fifth of the library was added after this comparison: most of its magnets, ordered alloys and semimetals, every crystal of over 24 atoms, and those with Pr, Nd or a noble gas. Eleven electron barriers with those metals, seven of them Cr's, were then 0.77 eV off, or 0.43 without Cr on BN, which was 2.2 eV too low. Three more were stopped unfinished.", "properties": {"electron barrier": {"bar": "missed, with an error in a change of substrate of 0.63 eV, against a bar of 0.40 and 1.31 for predicting no change", "least_change_taken_as_resolved": "0.65 eV"}, "hole barrier": {"bar": "missed, with an error in a change of substrate of 0.80 eV, against a bar of 0.40 and 1.71 for predicting no change", "least_change_taken_as_resolved": "0.8 eV"}}, "failed": {"a barrier's change between two metals on one substrate": "an error of 0.44 eV, against a bar of 0.40 and 0.38 for predicting no change", "work of separation": "an error in a change of 1.04 J/m², against a bar of 0.45 and 0.54 for predicting no change"}}, "known_limit": "Against measurements of liquid metals on crystals with a gap, this method's works of separation did worse than predicting no change. They are those of ideal, clean faces, and can be many times the measured ones, above all on diamond, SiC and nitrides. Our DFT code often warns that a k-mesh, which is shifted off Γ, lacks the crystal's symmetry. For 107 bulk crystals with that warning, the HSE06 gaps were within 0.1 eV of VASP's. Its effect on the slabs is untested.", "warnings": ["Nothing tests how far the two crystals would react in time, or whether this interface could be grown. Other faces, endings or oxygen contents can give very different values."], "substrate": {"formula": "Al2O3", "space_group": "R-3c", "lattice_lengths_A": [4.749, 4.749, 12.952], "face": "(01-12)", "cells_in_the_ending": 1, "outer_planes_before_relaxing": "O₂, Al₂ at 0.4 Å, O₂ at 1.1 Å, Al₂ at 1.8 Å", "on_the_relaxed_bare_face": "each element's outermost atom lies at a depth of 0.0 Å for O and 0.4 Å for Al", "hse06_gap_eV": 8.2, "r2scan_rvv10_gap_without_spin_orbit_coupling_eV": 7.18, "spin_orbit_coupling_included": false, "bare_ionisation_energy_eV": 8.26, "bare_electron_affinity_eV": 0.06}, "film": {"formula": "WC", "space_group": "P-6m2", "lattice_lengths_A": [2.905, 2.905, 2.833], "face": "(11-20)", "cells_in_the_ending": 1, "outer_planes_before_relaxing": "WC, WC at 1.5 Å, WC at 2.9 Å", "on_the_relaxed_bare_face": "each element's outermost atom lies at a depth of 0.0 Å for W and 0.1 Å for C", "note": "The lattice lengths are the unstrained crystal's, and the bare levels the strained film's.", "bare_work_function_eV": 4.83}, "fit": "5 cells of WC(11-20) on 3 of Al₂O₃(01-12), with [1-100] along [01-1-1], in 72.9 Å² and 230 atoms; the film is strained by +1.7% and +0.6% in the plane and −0.6% along its normal", "values": {"electron_barrier_eV": 4.08, "hole_barrier_eV": 4.11, "work_of_separation_J_per_m2": 1.44, "shortest_distance_across_A": 2.1, "interface_dipole_eV": 0.68}, "standard_errors": {}, "definitions": {"electron_barrier_eV": "The substrate's conduction edge less the Fermi level.", "hole_barrier_eV": "The Fermi level less the substrate's valence edge.", "work_of_separation_J_per_m2": "The energy to part the interface into two relaxed slabs, with the film still strained.", "shortest_distance_across_A": "The shortest distance between an atom of the substrate and one of the film.", "interface_dipole_eV": "How far joining raises the film's levels against the substrate's, from where a common vacuum level puts them."}, "search": ["the learned potential PET-MAD, with D3's dispersion, relaxed 32 placings, and has a work of separation of 1.55 J/m² for this one", "Al₂O₃ ends, before relaxing and in one cell of its face, in O₂, Al₂ at 0.4 Å, O₂ at 1.1 Å, Al₂ at 1.8 Å", "WC ends, before relaxing and in one cell of its face, in WC, WC at 1.5 Å, WC at 2.9 Å"], "other_endings": [], "bonding": "shortest distance across 2.10 Å (C–Al, the film's atom first); contacts within 1.17 times their covalent radii and 0.7 Å of both atoms' shortest: C–Al 2.7 per nm² at 2.10–2.22 Å, W–O 6.9 per nm² at 2.20–2.37 Å, W–Al 8.2 per nm² at 2.59–3.01 Å", "structure": {"cell_A": [[0.0, 5.115, 0.0], [-14.247, 0.0, 0.0], [0.0, 0.0, 40.96]], "symbols": "O O Al Al O O Al Al O O O O Al Al O O Al Al O O O O Al Al O O Al Al O O O O Al Al O O Al Al O O O O Al Al O O Al Al O O O O Al Al O O Al Al O O O O Al Al O O Al Al O O O O Al Al O O Al Al O O O O Al Al O O Al Al O O O O Al Al O O Al Al O O O O Al Al O O Al Al O O O O Al Al O O Al Al O O O O Al Al O O Al Al O O O O Al Al O O Al Al O O O O Al Al O O Al Al O O W C W C W C W C W C W C W C W C W C W C W C W C W C W C W C W C W C W C W C W C W C W C W C W C W C W C W C W C W C W C W C W C W C W C W C W C W C W C W C W C", "substrate_atoms": 150, "positions_from_the_learned_potential_A": [[-6.36, 1.02, 6.58], [-5.51, 3.57, 6.58], [-4.88, 0.12, 6.99], [-6.99, 2.68, 6.99], [-8.05, 4.15, 7.5], [-8.57, 1.6, 7.5], [-7.14, 0.47, 8.27], [-9.48, 3.03, 8.27], [-5.48, 4.85, 8.72], [-6.39, 2.29, 8.72], [-8.76, 3.12, 10.0], [-7.86, 0.56, 10.0], [-7.12, 2.35, 10.38], [-4.75, 4.91, 10.38], [-5.67, 1.23, 11.09], [-6.2, 3.79, 11.09], [-9.5, 2.68, 11.8], [-7.12, 0.12, 11.8], [-7.85, 1.91, 12.15], [-8.77, 4.47, 12.15], [-6.4, 0.21, 13.5], [-5.48, 2.76, 13.5], [-4.75, 4.55, 13.85], [-7.12, 2.0, 13.85], [-8.04, 3.44, 14.56], [-8.58, 0.88, 14.56], [-7.12, 4.88, 15.27], [-9.5, 2.32, 15.27], [-5.48, 4.11, 15.63], [-6.4, 1.56, 15.63], [-8.77, 2.41, 16.97], [-7.85, 4.97, 16.97], [-7.12, 1.64, 17.33], [-4.75, 4.2, 17.33], [-5.68, 0.52, 18.02], [-6.22, 3.09, 18.02], [-9.5, 1.97, 18.75], [-7.13, 4.53, 18.76], [-7.86, 1.2, 19.14], [-8.77, 3.76, 19.15], [-6.39, 4.61, 20.46], [-5.5, 2.03, 20.34], [-4.75, 3.82, 20.73], [-7.11, 1.28, 20.83], [-8.02, 2.72, 21.67], [-8.53, 0.13, 21.66], [-6.96, 4.24, 22.38], [-9.49, 1.59, 22.16], [-5.38, 3.3, 22.43], [-6.3, 0.9, 22.59], [-1.61, 1.02, 6.58], [-0.77, 3.57, 6.58], [-0.13, 0.12, 6.99], [-2.24, 2.68, 6.99], [-3.3, 4.15, 7.5], [-3.82, 1.6, 7.5], [-2.39, 0.47, 8.27], [-4.73, 3.03, 8.27], [-0.73, 4.85, 8.72], [-1.64, 2.29, 8.72], [-4.01, 3.12, 10.0], [-3.11, 0.56, 10.0], [-2.37, 2.35, 10.38], [-0.0, 4.91, 10.38], [-0.92, 1.23, 11.09], [-1.45, 3.79, 11.09], [-4.75, 2.68, 11.8], [-2.37, 0.12, 11.8], [-3.1, 1.91, 12.15], [-4.02, 4.47, 12.15], [-1.65, 0.21, 13.5], [-0.73, 2.76, 13.5], [-0.0, 4.55, 13.85], [-2.37, 2.0, 13.85], [-3.29, 3.44, 14.56], [-3.83, 0.88, 14.56], [-2.37, 4.88, 15.27], [-4.75, 2.32, 15.27], [-0.73, 4.11, 15.63], [-1.65, 1.56, 15.63], [-4.02, 2.41, 16.97], [-3.1, 4.97, 16.97], [-2.37, 1.64, 17.33], [-0.0, 4.2, 17.33], [-0.91, 0.53, 18.02], [-1.45, 3.08, 18.03], [-4.75, 1.96, 18.68], [-2.36, 4.53, 18.72], [-3.11, 1.2, 19.07], [-4.02, 3.77, 19.06], [-1.64, 4.65, 20.41], [-0.72, 2.01, 20.41], [-0.06, 3.83, 20.84], [-2.35, 1.27, 20.74], [-3.29, 2.71, 21.39], [-3.84, 0.13, 21.47], [-2.52, 4.23, 22.35], [-4.72, 1.6, 21.98], [-0.97, 3.29, 22.5], [-1.76, 0.85, 22.61], [-11.11, 1.02, 6.58], [-10.26, 3.57, 6.58], [-9.63, 0.12, 6.99], [-11.74, 2.68, 6.99], [-12.8, 4.15, 7.5], [-13.32, 1.6, 7.5], [-11.89, 0.47, 8.27], [-14.23, 3.03, 8.27], [-10.23, 4.85, 8.72], [-11.14, 2.29, 8.72], [-13.51, 3.12, 10.0], [-12.61, 0.56, 10.0], [-11.87, 2.35, 10.38], [-9.5, 4.91, 10.38], [-10.42, 1.23, 11.09], [-10.95, 3.79, 11.09], [-14.25, 2.68, 11.8], [-11.87, 0.12, 11.8], [-12.6, 1.91, 12.15], [-13.52, 4.47, 12.15], [-11.15, 0.21, 13.5], [-10.23, 2.76, 13.5], [-9.5, 4.55, 13.85], [-11.87, 2.0, 13.85], [-12.79, 3.44, 14.56], [-13.33, 0.88, 14.56], [-11.87, 4.88, 15.27], [-14.25, 2.32, 15.27], [-10.23, 4.11, 15.63], [-11.15, 1.56, 15.63], [-13.52, 2.41, 16.97], [-12.6, 4.97, 16.97], [-11.87, 1.64, 17.33], [-9.5, 4.2, 17.33], [-10.42, 0.53, 18.04], [-10.95, 3.09, 18.05], [-14.23, 1.97, 18.73], [-11.87, 4.54, 18.79], [-12.6, 1.21, 19.14], [-13.52, 3.76, 19.13], [-11.16, 4.64, 20.5], [-10.2, 2.02, 20.44], [-9.52, 3.85, 20.87], [-11.88, 1.31, 20.87], [-12.88, 2.72, 21.62], [-13.37, 0.13, 21.65], [-11.91, 4.24, 22.41], [-0.12, 1.58, 22.18], [-10.36, 3.29, 22.51], [-11.12, 0.87, 22.63], [-13.51, 4.9, 34.38], [-0.68, 1.24, 34.37], [-13.51, 2.23, 33.11], [-0.68, 3.92, 33.08], [-13.51, 4.77, 31.62], [-0.69, 1.38, 31.62], [-13.51, 2.23, 30.18], [-0.69, 3.93, 30.18], [-13.51, 4.79, 28.73], [-0.69, 1.38, 28.73], [-13.5, 2.22, 27.31], [-0.69, 3.91, 27.35], [-13.5, 4.8, 25.86], [-0.7, 1.33, 25.84], [-13.46, 2.34, 24.57], [-0.69, 3.7, 24.85], [-2.11, 4.9, 34.38], [-3.53, 1.24, 34.37], [-2.11, 2.23, 33.11], [-3.53, 3.92, 33.08], [-2.11, 4.77, 31.62], [-3.53, 1.38, 31.62], [-2.11, 2.23, 30.18], [-3.54, 3.93, 30.18], [-2.12, 4.79, 28.72], [-3.53, 1.39, 28.71], [-2.12, 2.22, 27.26], [-3.55, 3.94, 27.25], [-2.11, 4.77, 25.84], [-3.55, 1.39, 25.71], [-2.01, 2.23, 24.34], [-3.39, 3.84, 24.37], [-4.96, 4.9, 34.38], [-6.38, 1.24, 34.37], [-4.96, 2.23, 33.11], [-6.38, 3.92, 33.08], [-4.96, 4.77, 31.62], [-6.38, 1.38, 31.62], [-4.96, 2.23, 30.18], [-6.38, 3.93, 30.18], [-4.95, 4.79, 28.7], [-6.38, 1.38, 28.72], [-4.95, 2.23, 27.26], [-6.36, 3.94, 27.28], [-4.95, 4.79, 25.74], [-6.35, 1.38, 25.78], [-5.0, 2.39, 24.41], [-6.54, 3.9, 24.5], [-7.81, 4.9, 34.38], [-9.23, 1.24, 34.37], [-7.81, 2.23, 33.11], [-9.23, 3.92, 33.08], [-7.81, 4.77, 31.62], [-9.23, 1.38, 31.62], [-7.81, 2.23, 30.18], [-9.23, 3.93, 30.18], [-7.8, 4.79, 28.72], [-9.23, 1.38, 28.73], [-7.8, 2.22, 27.28], [-9.24, 3.92, 27.33], [-7.81, 4.79, 25.87], [-9.26, 1.35, 25.83], [-7.83, 2.3, 24.5], [-9.21, 3.73, 24.75], [-10.66, 4.9, 34.38], [-12.08, 1.24, 34.37], [-10.66, 2.23, 33.11], [-12.08, 3.92, 33.08], [-10.66, 4.77, 31.62], [-12.08, 1.38, 31.62], [-10.66, 2.23, 30.18], [-12.08, 3.93, 30.18], [-10.65, 4.79, 28.73], [-12.08, 1.38, 28.73], [-10.66, 2.22, 27.29], [-12.08, 3.93, 27.3], [-10.66, 4.78, 25.84], [-12.06, 1.35, 25.81], [-10.64, 2.28, 24.41], [-12.11, 3.9, 24.46]], "relaxed_positions_A": [[-6.36, 1.02, 6.58], [-5.51, 3.57, 6.58], [-4.88, 0.12, 6.99], [-6.99, 2.68, 6.99], [-8.05, 4.15, 7.5], [-8.57, 1.6, 7.5], [-7.14, 0.47, 8.27], [-9.48, 3.03, 8.27], [-5.48, 4.85, 8.72], [-6.39, 2.29, 8.72], [-8.76, 3.12, 10.0], [-7.86, 0.56, 10.0], [-7.12, 2.35, 10.38], [-4.75, 4.91, 10.38], [-5.67, 1.23, 11.09], [-6.2, 3.79, 11.09], [-9.5, 2.68, 11.8], [-7.12, 0.12, 11.8], [-7.85, 1.91, 12.15], [-8.77, 4.47, 12.15], [-6.4, 0.21, 13.5], [-5.48, 2.76, 13.5], [-4.75, 4.55, 13.85], [-7.12, 2.0, 13.85], [-8.04, 3.44, 14.56], [-8.58, 0.88, 14.56], [-7.12, 4.88, 15.27], [-9.5, 2.32, 15.27], [-5.48, 4.11, 15.63], [-6.4, 1.56, 15.63], [-8.77, 2.41, 16.97], [-7.85, 4.97, 16.97], [-7.12, 1.64, 17.33], [-4.75, 4.2, 17.33], [-5.68, 0.52, 18.02], [-6.21, 3.09, 18.02], [-9.5, 1.97, 18.75], [-7.13, 4.53, 18.76], [-7.86, 1.19, 19.13], [-8.77, 3.76, 19.14], [-6.38, 4.62, 20.47], [-5.5, 2.02, 20.34], [-4.75, 3.81, 20.73], [-7.12, 1.28, 20.83], [-8.01, 2.74, 21.61], [-8.52, 0.14, 21.64], [-6.95, 4.23, 22.39], [-9.47, 1.61, 22.17], [-5.37, 3.28, 22.44], [-6.31, 0.91, 22.64], [-1.61, 1.02, 6.58], [-0.77, 3.57, 6.58], [-0.13, 0.12, 6.99], [-2.24, 2.68, 6.99], [-3.3, 4.15, 7.5], [-3.82, 1.6, 7.5], [-2.39, 0.47, 8.27], [-4.73, 3.03, 8.27], [-0.73, 4.85, 8.72], [-1.64, 2.29, 8.72], [-4.01, 3.12, 10.0], [-3.11, 0.56, 10.0], [-2.37, 2.35, 10.38], [-0.0, 4.91, 10.38], [-0.92, 1.23, 11.09], [-1.45, 3.79, 11.09], [-4.75, 2.68, 11.8], [-2.37, 0.12, 11.8], [-3.1, 1.91, 12.15], [-4.02, 4.47, 12.15], [-1.65, 0.21, 13.5], [-0.73, 2.76, 13.5], [0.0, 4.55, 13.85], [-2.37, 2.0, 13.85], [-3.29, 3.44, 14.56], [-3.83, 0.88, 14.56], [-2.37, 4.88, 15.27], [-4.75, 2.32, 15.27], [-0.73, 4.11, 15.63], [-1.65, 1.56, 15.63], [-4.02, 2.41, 16.97], [-3.1, 4.97, 16.97], [-2.37, 1.64, 17.33], [0.0, 4.2, 17.33], [-0.91, 0.53, 18.02], [-1.45, 3.08, 18.03], [-4.75, 1.96, 18.69], [-2.37, 4.52, 18.73], [-3.11, 1.2, 19.07], [-4.03, 3.76, 19.06], [-1.65, 4.64, 20.42], [-0.71, 2.01, 20.41], [-0.05, 3.83, 20.85], [-2.36, 1.28, 20.74], [-3.29, 2.71, 21.38], [-3.85, 0.13, 21.46], [-2.5, 4.23, 22.27], [-4.72, 1.6, 21.98], [-1.0, 3.29, 22.47], [-1.76, 0.83, 22.6], [-11.11, 1.02, 6.58], [-10.26, 3.57, 6.58], [-9.63, 0.12, 6.99], [-11.74, 2.68, 6.99], [-12.8, 4.15, 7.5], [-13.32, 1.6, 7.5], [-11.89, 0.47, 8.27], [-14.23, 3.03, 8.27], [-10.23, 4.85, 8.72], [-11.14, 2.29, 8.72], [-13.51, 3.12, 10.0], [-12.61, 0.56, 10.0], [-11.87, 2.35, 10.38], [-9.5, 4.91, 10.38], [-10.42, 1.23, 11.09], [-10.95, 3.79, 11.09], [-14.25, 2.68, 11.8], [-11.87, 0.12, 11.8], [-12.6, 1.91, 12.15], [-13.52, 4.47, 12.15], [-11.15, 0.21, 13.5], [-10.23, 2.76, 13.5], [-9.5, 4.55, 13.85], [-11.87, 2.0, 13.85], [-12.79, 3.44, 14.56], [-13.33, 0.88, 14.56], [-11.87, 4.88, 15.27], [-14.25, 2.32, 15.27], [-10.23, 4.11, 15.63], [-11.15, 1.56, 15.63], [-13.52, 2.41, 16.97], [-12.6, 4.97, 16.97], [-11.87, 1.64, 17.33], [-9.5, 4.2, 17.33], [-10.42, 0.53, 18.04], [-10.96, 3.09, 18.05], [-14.23, 1.97, 18.74], [-11.87, 4.54, 18.8], [-12.6, 1.2, 19.15], [-13.52, 3.76, 19.14], [-11.15, 4.64, 20.51], [-10.2, 2.02, 20.44], [-9.51, 3.85, 20.88], [-11.87, 1.3, 20.89], [-12.88, 2.72, 21.66], [-13.36, 0.13, 21.66], [-11.88, 4.25, 22.43], [-0.13, 1.58, 22.19], [-10.35, 3.29, 22.5], [-11.11, 0.88, 22.67], [-13.43, 4.92, 34.41], [-0.61, 1.27, 34.4], [-13.43, 2.25, 33.14], [-0.61, 3.94, 33.11], [-13.43, 4.8, 31.65], [-0.61, 1.4, 31.65], [-13.43, 2.26, 30.21], [-0.61, 3.96, 30.21], [-13.43, 4.81, 28.77], [-0.62, 1.39, 28.78], [-13.43, 2.25, 27.35], [-0.62, 3.94, 27.35], [-13.43, 4.8, 25.88], [-0.63, 1.36, 25.88], [-13.37, 2.3, 24.62], [-0.6, 3.73, 24.81], [-2.03, 4.92, 34.41], [-3.46, 1.27, 34.4], [-2.03, 2.25, 33.14], [-3.46, 3.94, 33.11], [-2.03, 4.8, 31.65], [-3.46, 1.4, 31.65], [-2.03, 2.26, 30.21], [-3.46, 3.96, 30.21], [-2.04, 4.81, 28.76], [-3.46, 1.4, 28.75], [-2.04, 2.24, 27.31], [-3.47, 3.96, 27.29], [-2.03, 4.78, 25.86], [-3.46, 1.41, 25.77], [-1.95, 2.23, 24.37], [-3.36, 3.82, 24.46], [-4.88, 4.92, 34.41], [-6.31, 1.27, 34.4], [-4.88, 2.25, 33.14], [-6.31, 3.94, 33.11], [-4.88, 4.8, 31.65], [-6.31, 1.4, 31.65], [-4.88, 2.26, 30.21], [-6.31, 3.96, 30.21], [-4.88, 4.82, 28.74], [-6.3, 1.4, 28.77], [-4.88, 2.26, 27.3], [-6.29, 3.96, 27.31], [-4.87, 4.81, 25.79], [-6.28, 1.38, 25.85], [-4.93, 2.38, 24.44], [-6.48, 3.87, 24.53], [-7.73, 4.92, 34.41], [-9.16, 1.27, 34.4], [-7.73, 2.25, 33.14], [-9.16, 3.94, 33.11], [-7.73, 4.8, 31.65], [-9.16, 1.4, 31.65], [-7.73, 2.26, 30.21], [-9.16, 3.96, 30.21], [-7.73, 4.81, 28.77], [-9.15, 1.4, 28.78], [-7.73, 2.25, 27.33], [-9.17, 3.94, 27.36], [-7.75, 4.8, 25.9], [-9.19, 1.38, 25.9], [-7.75, 2.28, 24.55], [-9.15, 3.78, 24.74], [-10.58, 4.92, 34.41], [-12.01, 1.27, 34.4], [-10.58, 2.25, 33.14], [-12.01, 3.94, 33.11], [-10.58, 4.8, 31.65], [-12.01, 1.4, 31.65], [-10.58, 2.26, 30.21], [-12.01, 3.96, 30.21], [-10.58, 4.81, 28.77], [-12.01, 1.39, 28.78], [-10.58, 2.25, 27.34], [-12.01, 3.95, 27.34], [-10.58, 4.78, 25.87], [-11.97, 1.37, 25.86], [-10.54, 2.29, 24.45], [-12.05, 3.88, 24.49]], "largest_force_eV_per_A": 0.044}, "run_times": ["structure search with the learned potential PET-MAD and D3 (230 atoms): 778 s on 16 vCPUs (AMD EPYC).", "r²SCAN+rVV10 potentials and edges of a bulk crystal in our DFT code (10 atoms): 8 s on 16 vCPUs (AMD EPYC).", "HSE06 band edges of a bulk crystal in our DFT code (10 atoms): 20 s on 16 vCPUs (Intel Xeon).", "r²SCAN+rVV10 relaxation of a slab in our DFT code, 3 runs (80 to 230 atoms): 194 to 1,072 s each on 16 vCPUs (AMD EPYC).", "r²SCAN+rVV10 single point of a slab in our DFT code, 3 runs (80 to 230 atoms): 45 to 278 s each on 16 vCPUs (AMD EPYC)."]}